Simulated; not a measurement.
{"formula": "FrBr2", "space_group": "I4/mmm", "property": "band gap", "method": {"name": "HSE06, without phonons or spin–orbit coupling, but for the values that name the coupling", "program": "dft", "known_error": "In our tests on 150 semiconductors to which it gave 1 to 4 eV, HSE06 missed the measured gap by 0.3 eV on average, and was up to about 1 eV too narrow in ionic ones."}, "notes": ["HSE06's band edges were sought on its k-mesh, at points where the ground state's bands lie at or near their edges, and where its own levels pointed to a narrower gap. So a place that symmetry doesn't fix is usually taken from those bands, and is only rough.", "The change that spin–orbit coupling makes to the gap is from HSE06 made self-consistent with it.", "In our tests on 16 gaps under 4 eV, HSE06 with the coupling was 0.2 eV narrower than measured on average, and it can be 1 eV narrower in an ionic crystal.", "Coordinates of k are in the reciprocal axes of the conventional cell.", "The remaining notes are on the crystal's structure and ground state.", "Nearly all the compounds of Fr from which the hull is built are copies of like elements' compounds, so a missing competing phase is likelier than usual."], "values": {"band_gap_eV": 2.62, "gap_type": "indirect, but nearly direct", "valence_top_at": "near k = (0.22, 0.01, 1)", "conduction_bottom_at": "zone-boundary point k = (0, 0, 1)", "least_direct_gap_eV": 2.64, "least_direct_gap_at": "zone-boundary point k = (0, 0, 1)", "band_gap_with_spin_orbit_eV": 2.55, "gap_type_with_spin_orbit": "direct, or nearly so", "least_direct_gap_with_spin_orbit_eV": 2.55}, "structure": {"cell": {"a": 4.938, "c": 21.842}, "sites": [["Fr", "4e", 0, 0, 0.1422], ["Br", "4e", 0, 0, 0.3089], ["Br", "4e", 0, 0, 0.4427]], "relaxed_in": "r²SCAN+rVV10", "starting_structure": "a guess, made by putting other elements into another crystal's structure, with its cell estimated from like compounds, by learned potentials and a fit to DFT's volumes"}, "ground_state": {"method": "r²SCAN+rVV10", "program": "dft", "energy_above_hull_meV_per_atom": 30, "band_gap_eV": 2.12, "band_gap_with_spin_orbit_eV": 2.04, "magnetic_order": "none"}, "notes_on_the_results": {"notes": ["At their nearest, the two edges' k-points lie 0.28 Å⁻¹ apart.", "The remaining notes are on the crystal's structure and ground state.", "The crystal's relaxation began in space group P-1 with 6 atoms in the primitive cell, and ended within 0.03 Å of the higher symmetry of space group I4/mmm."]}, "run_times": {"this_property": ["HSE06 single point with band energies, 2 runs (6 atoms): 8 s (18 k-points, bands at 3 k-points) and 47 s (50 k-points, bands at 9 k-points) on 16 vCPUs.", "HSE06+SOC single point with band energies (6 atoms, 18 k-points, bands at 3 k-points): 4.8 min on 32 vCPUs (AMD EPYC).", "Together these used 2.8 vCPU-hours."]}}